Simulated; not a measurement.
{"formula": "Rb2TcH9", "space_group": "P-62m", "property": "orbital make-up of the electronic states", "method": {"name": "r²SCAN, with Löwdin's projections of the states", "program": "our DFT code", "known_error": "In our tests on 61 crystals, our DFT code and VASP agreed within 0.05 eV on a centre and 1 point on a share nine times in ten, but another choice of orbitals often changes a share by 10 to 60% of itself, and typically moves a centre by 0.1 eV, or by 0.3 for an early metal's d and 0.7 for a metal's p."}, "notes": ["Our DFT code projects the states on free atoms' orbitals, made orthogonal by Löwdin's method, and our own script averages over energy, so counts and shares are approximate.", "A shell's centre is the mean energy of the middle 80% of its filled states, over all its element's atoms, and its marks are the means around their 10% and 90% points. Its count includes its share of the bonds, so a formally empty shell has one too.", "Energies are from the valence-band top, and states are counted down to −12 eV, or −17 for Rb 4p. A shell may have gaps between its marks, so its centre is a mean and needn't be a level. Weight in a distant band can pull a mark far out, and the centre too.", "The shares of the highest filled and the lowest empty state are means over any states that are degenerate with them. Those within 0.3 eV can differ, since a flatter band nearby can outweigh that state.", "The rest of the states lies in shells that aren't named, such as most elements' outer s, or in no orbital, as between the atoms. At the lowest empty state it is so large that the named shells are a poor description. Most metals' empty p shells aren't projected on, so their neighbours' counts and shares take in part of that weight.", "These states are calculated without spin–orbit coupling, which would split Rb 4p.", "The remaining notes are on the crystal's structure and ground state.", "The gap in r²SCAN is typically 20 to 30% too narrow, by our tests."], "values": {"filled_shells": {"Rb 4p": {"electrons_per_atom": 6.0, "centre_eV": -8.83, "lower_mark_eV": -9.1, "upper_mark_eV": -8.6}, "Tc 4d": {"electrons_per_atom": 6.2, "centre_eV": -1.23, "lower_mark_eV": -1.8, "upper_mark_eV": -0.3}, "H 1s": {"electrons_per_atom": 1.2, "centre_eV": -1.15, "lower_mark_eV": -3.7, "upper_mark_eV": -0.2}}, "shares_within_0.3_eV_of_the_valence_band_top_percent": {"H 1s": 72, "Tc 4d": 23, "the rest": 6}, "shares_within_0.3_eV_of_the_conduction_band_bottom_percent": {"H 1s": 36, "Tc 4d": 26, "the rest": 39}, "shares_of_the_highest_filled_state_percent": {"H 1s": 84, "Tc 4d": 12, "the rest": 4}, "shares_of_the_lowest_empty_state_percent": {"H 1s": 33, "Tc 4d": 27, "the rest": 40}}, "structure": {"cell": {"a": 9.925, "c": 5.768}, "sites": [["Rb", "3f", 0.4097, 0, 0], ["Rb", "3g", 0.7382, 0, 0.5], ["Tc", "1a", 0, 0, 0], ["Tc", "2d", "1/3", "2/3", 0.5], ["H", "3f", 0.8333, 0, 0], ["H", "6i", 0.1208, 0, 0.2034], ["H", "6k", 0.1513, 0.5215, 0.5], ["H", "12l", 0.2307, 0.6932, 0.2907]], "relaxed_in": "r²SCAN", "starting_structure": "a guess, made by putting other elements into another crystal's structure, and relaxing or resizing it with learned potentials"}, "ground_state": {"method": "r²SCAN", "program": "our DFT code", "energy_above_hull_meV_per_atom": 0, "magnetic_order": "none"}, "notes_on_the_results": {"notes": ["The highest energy at which Rb 4p holds most of the states is −8.57 eV, and the next band begins 3.75 eV above that."]}, "run_times": {"this_property": ["Our DFT code, r²SCAN single point with density of states (36 atoms, 45 k-points, 490-point k-mesh for the density of states): 24 s on 16 vCPUs (AMD EPYC)."]}}